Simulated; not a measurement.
{"formula": "Rb4MoF10", "space_group": "Cm", "property": "Bader charges", "method": {"name": "r²SCAN, with Bader's analysis of the density", "program": "our DFT code", "known_error": "In our tests on over 100 crystals, our DFT code's and VASP's mean charges of an element differed by 0.01 e in the median, and by about 0.3 e at most, in perchlorates, where our DFT code's match a calculation with all the electrons."}, "notes": ["Sites are numbered by element in the order of the structure's list, and are given only where an element's atoms differ by 0.05 e or more.", "A Bader charge is not an oxidation state: in a salt it's usually smaller, and in an alloy it also counts how the atoms share the space.", "Our own script averages the atoms' charges, and gives any maximum of the density on a bond between two like atoms of a non-metal or metalloid to those atoms.", "The remaining notes are on the crystal's structure and ground state.", "The gap of a halide in r²SCAN is typically 25 to 35% too narrow, by our tests."], "structure": {"cell": {"a": 12.6, "b": 6.634, "c": 9.016, "beta": 129.89}, "sites": [["Rb", "2a", 0, 0, 0], ["Rb", "2a", 0.1408, 0, 0.5634], ["Rb", "2a", 0.3732, 0, 0.1652], ["Rb", "2a", 0.7671, 0, 0.4277], ["Mo", "2a", 0.5432, 0, 0.7456], ["F", "2a", 0.6299, 0, 0.0121], ["F", "2a", 0.6881, 0, 0.7306], ["F", "4b", 0.0661, 0.241, 0.2762], ["F", "4b", 0.139, 0.2391, 0.8508], ["F", "4b", 0.4124, 0.172, 0.7341], ["F", "4b", 0.458, 0.1725, 0.5201]], "relaxed_in": "r²SCAN", "starting_structure": "a guess, made by putting other elements into another crystal's structure, and relaxing or resizing it with learned potentials"}, "values": {"mean_charges_e": {"Rb": 0.91, "Mo": 3.22, "F": -0.69}, "charges_of_unlike_sites_e": {"F1": -0.6, "F2": -0.62, "F3": -0.87, "F4": -0.65, "F5": -0.65, "F6": -0.65}, "mean_basin_volumes_Å3": {"Rb": 26.8, "Mo": 7.5, "F": 15.7}}, "ground_state": {"method": "r²SCAN", "program": "our DFT code", "energy_above_hull_meV_per_atom": 5, "magnetic_order": "none"}, "notes_on_the_results": {"notes": ["The basins leave out 6% of the cell, where the density is under 0.001 electrons per bohr³.", "The remaining notes are on the crystal's structure and ground state.", "The crystal's relaxation began in space group P1 with 15 atoms in the primitive cell, and ended within 0.03 Å of the higher symmetry of space group Cm."]}, "run_times": {"this_property": ["Our DFT code, r²SCAN single point with Bader charges (15 atoms, 150 k-points): 12 s on 16 vCPUs (AMD EPYC)."]}}